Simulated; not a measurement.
{"series": "Local modes of an atom on a site of Ga in In₀.₅Ga₀.₅As, with In and Ga in alternate (001) planes (the real alloy is mostly random)", "what_changes": "the atom, with its charge", "about": "These values are gathered from the members' own records, and the series may have further members that aren't given here. A pair of members is compared in the methods that have both. The methods disagree on it if two put it in opposite orders, each by more than any stated margin, and it's otherwise too close to tell if one is within that margin. Signs are counted likewise. A percentage is null where the mean size is within the margin. Agreement between methods doesn't show that they're right.", "quantities": [{"quantity": "the harmonic wavenumber of the highest local vibrational mode of the defect's light atoms and their neighbours, in cm⁻¹", "methods_and_checks": ["Plane-wave PAW DFT in VASP, by finite displacements, in cells of 64 to 224 sites. Each method relaxes the defect itself, on one fixed lattice. A mode counts as local only outside the host's phonon bands, so a defect with none may still vibrate faster than one whose mode lies in a gap between them. Another method's value is for the mode that is highest in r²SCAN, though it may not be that method's own highest. It's r²SCAN's value times their ratio, which may be from a smaller cell or fewer k-points. A small v is a vacancy. For modes of heavier atoms, r²SCAN passed a check against 45 measured lines in semiconductors, with none in an oxide. It found no mode for one. Its harmonic values of the rest were 2.0% off on average and 9% at worst, and its changes between defects in one host were 8% off, with the right sign in 269 of the 270 that were over 3%. HSE06 was about 2% off, and PBEsol and RPBE 3 to 4% too low."], "members": [{"member": "Be_Ga(-1)", "note": "In r²SCAN it lies 60% above the host's phonon bands. The light atom with the largest share is Be (93%), which is nearest to As at 2.33 Å and As at 2.33 Å.", "r²SCAN": 427.0, "HSE06": 443.0, "PBEsol": 445.0, "RPBE": 463.0}, {"member": "Si_Ga(+1)", "note": "In r²SCAN it lies 32% above the host's phonon bands. The light atom with the largest share is Si (83%), which is nearest to As at 2.41 Å and As at 2.41 Å.", "r²SCAN": 353.0, "HSE06": 365.0, "PBEsol": 340.0, "RPBE": 358.0}], "agreement": {"margin": 10.0, "all methods": {"on_each_member's_sign": {"agree": 2, "disagree": 0}, "on_each_pair's_order": {"agree": 1, "disagree": 0}}, "HSE06 against r²SCAN": {"on_each_member's_sign": {"agree": 2, "disagree": 0}, "on_each_pair's_order": {"agree": 1, "disagree": 0}, "mean_difference": 14.0, "mean_absolute_difference_as_percent_of_the_mean_size": 3.6, "mean_absolute_difference_in_changes_between_members_as_percent_of_their_mean_size": 5.4}, "PBEsol against r²SCAN": {"on_each_member's_sign": {"agree": 2, "disagree": 0}, "on_each_pair's_order": {"agree": 1, "disagree": 0}, "mean_difference": 2.5, "mean_absolute_difference_as_percent_of_the_mean_size": 4.0, "mean_absolute_difference_in_changes_between_members_as_percent_of_their_mean_size": 41.9}, "RPBE against r²SCAN": {"on_each_member's_sign": {"agree": 2, "disagree": 0}, "on_each_pair's_order": {"agree": 1, "disagree": 0}, "mean_difference": 20.5, "mean_absolute_difference_as_percent_of_the_mean_size": 5.3, "mean_absolute_difference_in_changes_between_members_as_percent_of_their_mean_size": 41.9}}}]}